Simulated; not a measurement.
{"material": "I4₁/amd YSi₂(001) on F-43m ZnSe(100)", "family": "metals on semiconductors and insulators", "design": {"substrate": "ZnSe", "film": "YSi2", "fit": 1}, "method": "One abrupt interface between two stoichiometric slabs in vacuum, at 0 K, with the film strained to the substrate. Indices are on the axes of each space group's standard setting. Each crystal was relaxed beforehand in r²SCAN+rVV10 in VASP. The learned potential PET-MAD ranked its faces and endings, and with D3 chose the arrangement, and but for magnetic metals and some other magnets set the film's thinning and inner displacements and each slab's far face, which DFT holds as they are. r²SCAN+rVV10 in our DFT code (PAW, 480 eV, dipole correction) relaxed up to 6 Å on each side of the interface, and the same atoms of each slab alone, for up to three pairs of endings. The values are those of the pair with the highest work of separation less the cost of its two cuts, which is the potential's less what the bare slabs gain in DFT. Band edges are those of the unstrained bulk crystals in HSE06, plus any spin–orbit shift from r²SCAN in VASP, lined up by the atoms' potentials in each slab's middle, and followed to the interface along any field there.", "check_against_measurements": {"summary": "The barriers were compared with published measurements on 249 pairs, whatever face was measured and with a pair's two barriers related by its measured gap, and were 0.45 eV off for electrons and 0.53 for holes (root mean square), with the largest misses on wide gaps. Their differences between two substrates under one metal beat predicting none, though for electrons only narrowly without the gaps of over 5 eV, but those between two metals on one substrate didn't: they were 0.44 eV off against 0.38, though 70% of those measured at 0.2 eV or more had the right sign. The works were compared with those of 62 pairs, mostly from liquid drops on ceramics or glass and then raised by 28% (the median by which the solid metals' calculated surface energies exceed their liquids' measured surface tensions), and were 0.76 J/m² too high on average, most of all on nitrides, SiC and diamond, and their differences were worse than predicting none (1.04 against 0.54 J/m²). The dipole is unchecked. Where two metals' barriers were calculated to differ by 0.65 eV or more, the measured difference was typically a third of that, so a ranking of metals is the calculation's, and may not hold in real contacts. The 25 electron barriers that were calculated at 0.6 eV or less, with 1.5 eV or more for holes, were 0.5 eV too low on average. About a fifth of the library was added after this comparison: most of its magnets, ordered alloys and semimetals, every crystal of over 24 atoms, and those with Pr, Nd or a noble gas. Eleven electron barriers with those metals, seven of them Cr's, were then 0.77 eV off, or 0.43 without Cr on BN, which was 2.2 eV too low. Three more were stopped unfinished.", "properties": {"electron barrier": {"bar": "missed, with an error in a change of substrate of 0.63 eV, against a bar of 0.40 and 1.31 for predicting no change", "least_change_taken_as_resolved": "0.65 eV"}, "hole barrier": {"bar": "missed, with an error in a change of substrate of 0.80 eV, against a bar of 0.40 and 1.71 for predicting no change", "least_change_taken_as_resolved": "0.8 eV"}}, "failed": {"a barrier's change between two metals on one substrate": "an error of 0.44 eV, against a bar of 0.40 and 0.38 for predicting no change", "work of separation": "an error in a change of 1.04 J/m², against a bar of 0.45 and 0.54 for predicting no change"}}, "known_limit": "Against measurements of liquid metals on crystals with a gap, this method's works of separation did worse than predicting no change. They are those of ideal, clean faces, and can be many times the measured ones, above all on diamond, SiC and nitrides. Our DFT code often warns that a k-mesh, which is shifted off Γ, lacks the crystal's symmetry. For 107 bulk crystals with that warning, the HSE06 gaps were within 0.1 eV of VASP's. Its effect on the slabs is untested.", "warnings": ["Nothing tests how far the two crystals would react in time, or whether this interface could be grown. Other faces, endings or oxygen contents can give very different values."], "caution": "Some of these results are doubtful; see the notes after them.", "substrate": {"formula": "ZnSe", "space_group": "F-43m", "lattice_lengths_A": [5.645, 5.645, 5.645], "face": "(100)", "cells_in_the_ending": 2, "outer_planes_before_relaxing": "Se, Zn₂ at 1.4 Å, Se₂ at 2.8 Å", "on_the_relaxed_bare_face": "each element's outermost atom lies at a depth of 0.0 Å for Se and 1.7 Å for Zn", "hse06_gap_eV": 2.34, "r2scan_rvv10_gap_without_spin_orbit_coupling_eV": 1.87, "spin_orbit_coupling_included": true, "bare_ionisation_energy_eV": 7.24, "bare_electron_affinity_eV": 4.9}, "film": {"formula": "YSi2", "space_group": "I4_1/amd", "lattice_lengths_A": [3.953, 3.953, 14.593], "face": "(001)", "cells_in_the_ending": 1, "outer_planes_before_relaxing": "Si, Y at 1.2 Å, Si at 2.4 Å", "on_the_relaxed_bare_face": "each element's outermost atom lies at a depth of 0.0 Å for Si and 1.1 Å for Y", "note": "The lattice lengths are the unstrained crystal's, and the bare levels the strained film's.", "bare_work_function_eV": 4.55}, "fit": "2 cells of YSi₂(001) on 2 of ZnSe(100), with [110] along [001], in 31.9 Å² and 52 atoms; the film is strained by +1.0% and +1.0% in the plane and −1.4% along its normal", "values": {"electron_barrier_eV": 1.06, "hole_barrier_eV": 1.28, "work_of_separation_J_per_m2": 1.43, "shortest_distance_across_A": 2.36, "interface_dipole_eV": -1.41}, "standard_errors": {}, "definitions": {"electron_barrier_eV": "The substrate's conduction edge less the Fermi level.", "hole_barrier_eV": "The Fermi level less the substrate's valence edge.", "work_of_separation_J_per_m2": "The energy to part the interface into two relaxed slabs, with the film still strained.", "shortest_distance_across_A": "The shortest distance between an atom of the substrate and one of the film.", "interface_dipole_eV": "How far joining raises the film's levels against the substrate's, from where a common vacuum level puts them."}, "search": ["the learned potential PET-MAD, with D3's dispersion, relaxed 32 placings of 2 pairs of endings, and has a work of separation of 1.41 J/m² for this one", "ZnSe(100) is made neutral by a partly filled outer plane, and ends, before relaxing and in 2 cells of its face, in Se, Zn₂ at 1.4 Å, Se₂ at 2.8 Å", "YSi₂ ends, before relaxing and in one cell of its face, in Si, Y at 1.2 Å, Si at 2.4 Å"], "other_endings": ["in the same DFT with ZnSe ending in Zn, Se₂ at 1.4 Å, Zn₂ at 2.8 Å, which ranks 0.05 J/m² behind: electron barrier 1.43 eV, hole barrier 0.92 eV, dipole −0.38 eV and work of separation 1.09 J/m², with a bare ionisation energy of 5.85 eV for ZnSe and Si–Zn nearest across (its joined cell's furthest atom, of Zn, moved 0.50 Å; less sure, for a rearranged bare slab)"], "bonding": "shortest distance across 2.36 Å (Si–Se, the film's atom first); contacts within 1.17 times their covalent radii and 0.7 Å of both atoms' shortest: Si–Se 3.1 per nm² at 2.36 Å, Si–Zn 6.3 per nm² at 2.37 Å, Y–Se 6.3 per nm² at 2.99 Å", "structure": {"cell_A": [[3.991, 3.991, 0.0], [-3.991, 3.991, 0.0], [0.0, 0.0, 48.0]], "symbols": "Se Zn Zn Se Se Zn Zn Se Se Zn Zn Se Se Zn Zn Se Se Zn Zn Se Se Zn Zn Se Se Zn Zn Se Si Y Si Si Y Si Si Y Si Si Y Si Si Y Si Si Y Si Si Y Si Si Y Si", "substrate_atoms": 28, "positions_from_the_learned_potential_A": [[-0.01, 1.99, 7.17], [-0.0, 0.49, 8.89], [-0.0, 3.5, 8.89], [1.99, 3.99, 10.21], [-2.0, 3.99, 10.21], [-1.97, 5.99, 11.64], [1.98, 5.99, 11.64], [-0.0, 2.0, 13.05], [-0.0, 5.99, 13.05], [0.0, 0.0, 14.46], [0.0, 3.99, 14.46], [2.0, 3.99, 15.87], [-2.0, 3.99, 15.87], [2.0, 2.0, 17.28], [-2.0, 2.0, 17.28], [0.0, 2.0, 18.69], [0.0, 5.99, 18.69], [0.0, 0.0, 20.1], [0.0, 3.99, 20.1], [2.0, 3.99, 21.53], [-2.0, 4.0, 21.51], [-1.99, 5.98, 22.92], [-1.99, 2.02, 22.89], [-0.02, 1.99, 24.33], [0.02, 5.99, 24.33], [3.75, 3.98, 25.72], [0.24, 3.99, 25.72], [-2.0, 4.22, 27.0], [-0.0, 6.29, 40.83], [-2.0, 4.29, 39.75], [0.0, 6.29, 38.55], [0.0, 0.3, 37.32], [-1.99, 2.3, 36.14], [0.0, 0.31, 35.02], [-1.99, 4.3, 33.81], [0.03, 6.3, 32.72], [-1.99, 4.49, 31.48], [-2.0, 2.35, 30.43], [0.12, 0.43, 29.28], [-1.97, 2.16, 28.1], [-0.0, 2.29, 40.83], [2.0, 4.29, 39.75], [0.0, 2.3, 38.55], [0.0, 4.3, 37.32], [2.0, 2.3, 36.14], [0.0, 4.3, 35.02], [2.0, 4.3, 33.81], [-0.02, 2.31, 32.72], [2.0, 4.18, 31.42], [2.0, 2.57, 29.63], [-0.11, 4.42, 29.27], [2.0, 3.92, 27.35]], "relaxed_positions_A": [[-0.01, 1.99, 7.17], [-0.0, 0.49, 8.89], [-0.0, 3.5, 8.89], [1.99, 3.99, 10.21], [-2.0, 3.99, 10.21], [-1.97, 5.99, 11.64], [1.98, 5.99, 11.64], [0.0, 2.0, 13.05], [0.0, 5.99, 13.05], [0.0, 0.0, 14.46], [0.0, 3.99, 14.46], [2.0, 3.99, 15.87], [-2.0, 3.99, 15.87], [2.0, 2.0, 17.28], [-2.0, 2.0, 17.28], [0.0, 2.0, 18.69], [0.0, 5.99, 18.69], [0.0, 0.0, 20.1], [0.0, 3.99, 20.1], [2.0, 4.01, 21.51], [-2.0, 4.02, 21.5], [-2.0, 6.0, 22.92], [-2.0, 2.04, 22.9], [-0.01, 2.04, 24.32], [0.01, 6.03, 24.32], [3.78, 4.03, 25.72], [0.21, 4.03, 25.72], [-1.99, 4.28, 27.07], [-0.0, 6.26, 40.9], [-2.0, 4.27, 39.82], [0.0, 6.26, 38.62], [0.0, 0.28, 37.4], [-1.99, 2.28, 36.21], [0.0, 0.28, 35.1], [-1.99, 4.27, 33.88], [0.01, 6.27, 32.75], [-1.99, 4.31, 31.55], [-1.99, 2.28, 30.41], [0.02, 0.28, 29.32], [-1.99, 2.14, 28.06], [-0.0, 2.27, 40.9], [1.99, 4.27, 39.82], [0.0, 2.27, 38.62], [0.0, 4.27, 37.4], [2.0, 2.28, 36.21], [0.0, 4.27, 35.1], [2.0, 4.27, 33.88], [-0.0, 2.27, 32.75], [2.0, 4.25, 31.55], [2.0, 2.28, 30.23], [-0.01, 4.27, 29.32], [2.0, 3.92, 27.27]], "largest_force_eV_per_A": 0.013}, "notes_on_the_results": {"warnings": ["ZnSe's bare levels, and so the dipole, are those of its partly filled plane, and may be far from a real surface's. So may the line-up, where the crystals hardly bond.", "The joined cell has rearranged, moving an atom of Si in YSi₂ by 1.8 Å, and another search could end elsewhere."]}, "run_times": ["structure search with the learned potential PET-MAD and D3 (52 atoms): 179 s on 16 vCPUs (AMD EPYC).", "r²SCAN+rVV10 potentials and edges of a bulk crystal in our DFT code (2 atoms): 5 s on 16 vCPUs (Intel Xeon).", "HSE06 band edges of a bulk crystal in our DFT code (2 atoms): 6 s on 16 vCPUs (AMD EPYC).", "r²SCAN+rVV10 relaxation of a slab in our DFT code, 5 runs (24 to 52 atoms): 24 to 310 s each on 16 vCPUs (AMD EPYC).", "r²SCAN+rVV10 single point of a slab in our DFT code, 5 runs (24 to 52 atoms): 17 to 99 s each on 16 vCPUs (AMD EPYC)."]}